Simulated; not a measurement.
{"material": "C2/m AlNbO₄(001) on Pnma CuSbS₂(001)", "family": "junctions of semiconductors and insulators", "design": {"substrate": "CuSbS2", "film": "AlNbO4", "fit": 1}, "method": "One abrupt interface between two stoichiometric slabs in vacuum, at 0 K, with the film strained to the substrate. Indices are on the axes of each space group's standard setting. Each crystal was relaxed beforehand in r²SCAN+rVV10 in VASP. The learned potential PET-MAD ranked its faces and endings, and with D3 chose the arrangement, and but for magnetic metals and some other magnets set the film's thinning and inner displacements and each slab's far face, which DFT holds as they are. r²SCAN+rVV10 in our DFT code (PAW, 480 eV, dipole correction) relaxed up to 6 Å on each side of the interface, and the same atoms of each slab alone, for up to three pairs of endings. The values are those of the pair with the highest work of separation less the cost of its two cuts, which is the potential's less what the bare slabs gain in DFT. Band edges are those of the unstrained bulk crystals in HSE06, plus any spin–orbit shift from r²SCAN in VASP, lined up by the atoms' potentials in each slab's middle, and followed to the interface along any field there.", "check_against_measurements": {"summary": "The valence offsets were compared with published measurements on 103 pairs, whatever face was measured, and the conduction offsets on 40, many of them derived from measured gaps. They were 0.91 and 0.93 eV off (root mean square). Half of the valence offsets were within 0.38 eV, but 19 missed by over 1 eV, and the worst by 3.9 eV. Sorted afterwards, those with a face that is said to be made neutral by a partly filled plane, or with a warning of a field, did no better than predicting no change, and those with a gap of over 6 eV were about 1.2 eV off. The work and the dipole are unchecked. About a fifth of the library was added after this comparison: most of its magnets, ordered alloys and semimetals, every crystal of over 24 atoms, and those with Pr, Nd or a noble gas.", "properties": {"valence offset": {"bar": "missed, with a mean error in a change of 0.92 eV, against a bar of 0.35 and 1.76 for predicting no change", "least_change_taken_as_resolved": "0.95 eV"}, "conduction offset": {"bar": "missed, with a mean error in a change of 0.70 eV, against a bar of 0.35 and 1.42 for predicting no change", "least_change_taken_as_resolved": "0.95 eV"}}}, "known_limit": "Our DFT code often warns that a k-mesh, which is shifted off Γ, lacks the crystal's symmetry. For 107 bulk crystals with that warning, the HSE06 gaps were within 0.1 eV of VASP's. Its effect on the slabs is untested.", "warnings": ["Nothing tests how far the two crystals would react in time, or whether this interface could be grown. Other faces, endings or oxygen contents can give very different values."], "substrate": {"formula": "CuSbS2", "space_group": "Pnma", "lattice_lengths_A": [6.042, 3.769, 14.415], "face": "(001)", "cells_in_the_ending": 1, "outer_planes_before_relaxing": "Sb, S at 0.5 Å, CuS at 1.6 Å", "on_the_relaxed_bare_face": "each element's outermost atom lies at a depth of 0.0 Å for Sb, 0.4 Å for S and 1.5 Å for Cu", "hse06_gap_eV": 1.64, "r2scan_rvv10_gap_without_spin_orbit_coupling_eV": 1.0, "spin_orbit_coupling_included": true, "bare_ionisation_energy_eV": 5.11, "bare_electron_affinity_eV": 3.47}, "film": {"formula": "AlNbO4", "space_group": "C2/m", "lattice_lengths_A": [12.107, 3.755, 6.469], "face": "(001)", "cells_in_the_ending": 1, "outer_planes_before_relaxing": "AlO₂, NbO at 0.5 Å, O at 2.1 Å, O at 2.4 Å", "on_the_relaxed_bare_face": "each element's outermost atom lies at a depth of 0.0 Å for O, 0.4 Å for Al and 0.6 Å for Nb", "note": "The lattice lengths are the unstrained crystal's, and the bare levels the strained film's.", "hse06_gap_eV": 5.12, "r2scan_rvv10_gap_without_spin_orbit_coupling_eV": 4.04, "spin_orbit_coupling_included": true, "bare_ionisation_energy_eV": 8.39, "bare_electron_affinity_eV": 3.27}, "fit": "2 cells of AlNbO₄(001) on 2 of CuSbS₂(001), with [010] along [010], in 45.5 Å² and 136 atoms; the film is strained by +0.4% and −0.2% in the plane and +0.2% along its normal", "values": {"valence_offset_eV": -3.49, "conduction_offset_eV": -0.01, "work_of_separation_J_per_m2": 0.38, "shortest_distance_across_A": 2.81, "interface_dipole_eV": -0.21, "alignment": "between types I and II, as the two conduction edges are nearly level"}, "standard_errors": {}, "definitions": {"valence_offset_eV": "The film's valence edge less the substrate's.", "conduction_offset_eV": "The film's conduction edge less the substrate's.", "work_of_separation_J_per_m2": "The energy to part the interface into two relaxed slabs, with the film still strained.", "shortest_distance_across_A": "The shortest distance between an atom of the substrate and one of the film.", "interface_dipole_eV": "How far joining raises the film's levels against the substrate's, from where a common vacuum level puts them."}, "search": ["the learned potential PET-MAD, with D3's dispersion, relaxed 32 placings of 2 pairs of endings, and has a work of separation of 0.42 J/m² for this one", "CuSbS₂ ends, before relaxing and in one cell of its face, in Sb, S at 0.5 Å, CuS at 1.6 Å", "AlNbO₄ ends, before relaxing and in one cell of its face, in AlO₂, NbO at 0.5 Å, O at 2.1 Å, O at 2.4 Å"], "other_endings": ["in the same DFT with CuSbS₂ ending in CuS, S at 1.2 Å, Sb at 1.7 Å, which ranks 0.04 J/m² behind: valence offset −2.74 eV, conduction offset +0.74 eV, dipole −0.21 eV and work of separation 0.35 J/m², with a bare ionisation energy of 5.86 eV for CuSbS₂ and O–Cu nearest across (its joined cell's furthest atom, of Cu, moved 0.58 Å)"], "bonding": "shortest distance across 2.81 Å (O–Sb, the film's atom first); contacts within 1.17 times their covalent radii and 0.7 Å of both atoms' shortest: none", "structure": {"cell_A": [[3.769, 0.0, 0.0], [0.0, 12.085, 0.0], [0.0, 0.0, 60.48]], "symbols": "Sb S Cu S S Cu S Sb Sb S Cu S S Cu S Sb Sb S Cu S S Cu S Sb Sb S Cu S S Cu S Sb Sb S Cu S S Cu S Sb Sb S Cu S S Cu S Sb Sb S Cu S S Cu S Sb Sb S Cu S S Cu S Sb O O Al O Nb O O Nb O Al O O O O Al O Nb O O Nb O Al O O O O Al O Nb O O Nb O Al O O O O Al O Nb O O Nb O Al O O O O Al O Nb O O Nb O Al O O O O Al O Nb O O Nb O Al O O", "substrate_atoms": 64, "positions_from_the_learned_potential_A": [[0.95, 4.49, 7.11], [0.95, 0.78, 7.49], [2.83, 1.5, 8.56], [2.83, 3.76, 8.69], [2.82, 0.77, 10.72], [2.83, 4.53, 10.82], [0.94, 3.77, 11.88], [0.94, 1.37, 12.37], [2.83, 4.67, 14.2], [2.83, 2.27, 14.68], [0.94, 1.52, 15.77], [0.94, 5.28, 15.85], [0.94, 2.26, 17.92], [0.94, 4.54, 18.0], [2.83, 5.29, 19.09], [2.83, 1.65, 19.57], [0.94, 4.39, 21.41], [0.94, 0.75, 21.89], [2.83, 1.51, 22.97], [2.83, 3.78, 23.06], [2.83, 0.76, 25.13], [2.83, 4.53, 25.21], [0.94, 3.77, 26.3], [0.94, 1.37, 26.78], [2.83, 4.67, 28.61], [2.83, 2.27, 29.1], [0.94, 1.53, 30.18], [0.94, 5.25, 30.29], [0.93, 2.32, 32.3], [0.93, 4.59, 32.55], [2.82, 5.31, 33.64], [2.82, 1.54, 33.86], [0.95, 10.54, 7.11], [0.95, 6.82, 7.49], [2.83, 7.54, 8.56], [2.83, 9.8, 8.69], [2.82, 6.81, 10.72], [2.83, 10.57, 10.82], [0.94, 9.82, 11.88], [0.94, 7.41, 12.37], [2.83, 10.71, 14.2], [2.83, 8.31, 14.68], [0.94, 7.56, 15.77], [0.94, 11.33, 15.85], [0.94, 8.31, 17.92], [0.94, 10.58, 18.0], [2.83, 11.33, 19.09], [2.83, 7.69, 19.57], [0.94, 10.43, 21.41], [0.94, 6.79, 21.89], [2.83, 7.55, 22.97], [2.83, 9.82, 23.06], [2.83, 6.8, 25.13], [2.83, 10.57, 25.21], [0.94, 9.82, 26.3], [0.94, 7.41, 26.78], [2.83, 10.71, 28.61], [2.83, 8.31, 29.1], [0.94, 7.51, 30.12], [0.94, 11.33, 30.24], [0.93, 8.32, 32.23], [0.94, 10.59, 32.4], [2.82, 11.29, 33.42], [2.82, 7.7, 33.83], [0.9, 4.97, 53.37], [2.79, 2.75, 53.24], [0.9, 3.17, 52.99], [0.91, 1.2, 53.11], [0.9, 6.71, 52.72], [0.91, 3.28, 51.2], [0.9, 6.58, 50.93], [0.91, 3.14, 49.42], [2.79, 2.62, 49.22], [0.91, 6.73, 49.08], [0.91, 1.03, 48.85], [0.91, 4.91, 48.83], [0.91, 2.98, 47.14], [0.91, 6.84, 47.1], [0.91, 1.15, 46.89], [2.79, 5.24, 46.72], [0.91, 4.73, 46.51], [0.91, 1.32, 45.07], [0.91, 4.58, 44.72], [0.91, 1.17, 43.28], [0.91, 6.7, 43.07], [0.91, 4.75, 42.89], [2.79, 5.1, 42.68], [0.91, 2.92, 42.65], [0.91, 0.99, 40.96], [0.91, 4.87, 40.92], [2.79, 5.21, 40.7], [2.79, 3.28, 40.57], [0.91, 2.75, 40.39], [2.79, 5.31, 38.82], [0.91, 2.56, 38.61], [2.8, 5.2, 37.04], [0.91, 4.67, 36.68], [0.91, 2.72, 36.85], [2.79, 3.11, 36.61], [2.79, 7.0, 36.49], [2.79, 11.02, 53.37], [0.91, 8.79, 53.24], [2.79, 9.22, 52.99], [2.79, 7.24, 53.11], [2.79, 0.67, 52.72], [2.79, 9.32, 51.2], [2.79, 0.54, 50.93], [2.79, 9.18, 49.42], [0.91, 8.66, 49.22], [2.79, 0.68, 49.08], [2.79, 7.07, 48.85], [2.79, 10.95, 48.83], [2.79, 9.02, 47.14], [2.79, 0.79, 47.1], [2.79, 7.2, 46.89], [0.91, 11.28, 46.72], [2.79, 10.77, 46.51], [2.79, 7.36, 45.07], [2.79, 10.62, 44.72], [2.79, 7.21, 43.28], [2.79, 0.65, 43.07], [2.79, 10.79, 42.89], [0.91, 11.15, 42.68], [2.79, 8.96, 42.65], [2.79, 7.03, 40.93], [2.79, 10.92, 40.92], [0.91, 11.26, 40.71], [0.91, 9.33, 40.56], [2.79, 8.8, 40.38], [0.91, 11.43, 38.84], [2.79, 8.71, 38.59], [0.91, 11.29, 37.06], [2.8, 10.77, 36.73], [2.79, 8.8, 36.82], [0.91, 9.22, 36.55], [0.91, 0.94, 36.33]], "relaxed_positions_A": [[0.95, 4.49, 7.11], [0.95, 0.78, 7.49], [2.83, 1.5, 8.56], [2.83, 3.76, 8.69], [2.82, 0.77, 10.72], [2.83, 4.53, 10.82], [0.94, 3.77, 11.88], [0.94, 1.37, 12.37], [2.83, 4.67, 14.2], [2.83, 2.27, 14.68], [0.94, 1.52, 15.77], [0.94, 5.28, 15.85], [0.94, 2.26, 17.92], [0.94, 4.54, 18.0], [2.83, 5.29, 19.09], [2.83, 1.65, 19.57], [0.94, 4.39, 21.41], [0.94, 0.75, 21.89], [2.83, 1.51, 22.97], [2.83, 3.78, 23.06], [2.83, 0.76, 25.13], [2.83, 4.53, 25.21], [0.94, 3.77, 26.3], [0.94, 1.37, 26.78], [2.83, 4.67, 28.61], [2.83, 2.27, 29.1], [0.94, 1.52, 30.18], [0.94, 5.25, 30.3], [0.94, 2.34, 32.3], [0.94, 4.6, 32.54], [2.82, 5.31, 33.67], [2.82, 1.55, 33.85], [0.95, 10.54, 7.11], [0.95, 6.82, 7.49], [2.83, 7.54, 8.56], [2.83, 9.8, 8.69], [2.82, 6.81, 10.72], [2.83, 10.57, 10.82], [0.94, 9.82, 11.88], [0.94, 7.41, 12.37], [2.83, 10.71, 14.2], [2.83, 8.31, 14.68], [0.94, 7.56, 15.77], [0.94, 11.33, 15.85], [0.94, 8.31, 17.92], [0.94, 10.58, 18.0], [2.83, 11.33, 19.09], [2.83, 7.69, 19.57], [0.94, 10.43, 21.41], [0.94, 6.79, 21.89], [2.83, 7.55, 22.97], [2.83, 9.82, 23.06], [2.83, 6.8, 25.13], [2.83, 10.57, 25.21], [0.94, 9.82, 26.3], [0.94, 7.41, 26.78], [2.83, 10.71, 28.61], [2.83, 8.31, 29.1], [0.94, 7.51, 30.13], [0.94, 11.33, 30.26], [0.94, 8.34, 32.23], [0.94, 10.6, 32.41], [2.83, 11.29, 33.48], [2.82, 7.7, 33.83], [0.91, 4.98, 53.42], [2.79, 2.76, 53.29], [0.91, 3.18, 53.05], [0.91, 1.21, 53.17], [0.91, 6.72, 52.78], [0.91, 3.29, 51.26], [0.91, 6.59, 50.99], [0.91, 3.15, 49.47], [2.79, 2.63, 49.27], [0.91, 6.74, 49.14], [0.91, 1.04, 48.91], [0.91, 4.92, 48.88], [0.91, 2.99, 47.19], [0.91, 6.85, 47.16], [0.91, 1.16, 46.95], [2.79, 5.25, 46.77], [0.91, 4.74, 46.56], [0.91, 1.33, 45.12], [0.91, 4.59, 44.77], [0.91, 1.18, 43.33], [0.91, 6.71, 43.12], [0.91, 4.76, 42.95], [2.79, 5.11, 42.74], [0.91, 2.93, 42.7], [0.91, 1.0, 41.03], [0.91, 4.88, 40.98], [2.8, 5.22, 40.74], [2.8, 3.29, 40.62], [0.91, 2.77, 40.44], [2.8, 5.33, 38.88], [0.91, 2.59, 38.66], [2.8, 5.22, 37.08], [0.91, 4.69, 36.74], [0.91, 2.74, 36.88], [2.8, 3.13, 36.67], [2.79, 7.01, 36.56], [2.79, 11.03, 53.42], [0.91, 8.8, 53.29], [2.79, 9.23, 53.05], [2.79, 7.25, 53.17], [2.79, 0.68, 52.78], [2.79, 9.33, 51.26], [2.79, 0.55, 50.99], [2.79, 9.19, 49.47], [0.91, 8.67, 49.27], [2.8, 0.69, 49.14], [2.79, 7.08, 48.91], [2.8, 10.96, 48.88], [2.8, 9.03, 47.19], [2.8, 0.8, 47.16], [2.79, 7.21, 46.95], [0.91, 11.3, 46.77], [2.8, 10.79, 46.56], [2.8, 7.37, 45.12], [2.79, 10.63, 44.77], [2.8, 7.22, 43.33], [2.8, 0.66, 43.12], [2.8, 10.8, 42.95], [0.91, 11.16, 42.74], [2.8, 8.97, 42.7], [2.8, 7.04, 41.01], [2.79, 10.93, 40.98], [0.91, 11.27, 40.75], [0.91, 9.34, 40.62], [2.8, 8.82, 40.43], [0.91, 11.45, 38.9], [2.8, 8.71, 38.65], [0.91, 11.3, 37.11], [2.79, 10.78, 36.81], [2.79, 8.83, 36.86], [0.91, 9.24, 36.61], [0.91, 0.96, 36.41]], "largest_force_eV_per_A": 0.057}, "run_times": ["structure search with the learned potential PET-MAD and D3 (136 atoms): 244 s on 16 vCPUs (Intel Xeon).", "r²SCAN+rVV10 potentials and edges of a bulk crystal in our DFT code, 2 runs (12 to 16 atoms): 6 to 7 s each on 16 vCPUs (AMD EPYC).", "HSE06 band edges of a bulk crystal in our DFT code, 2 runs (12 to 16 atoms): 10 to 11 s each on 16 vCPUs (AMD EPYC).", "r²SCAN+rVV10 relaxation of a slab in our DFT code, 5 runs (64 to 136 atoms): 55 to 1,096 s each on 16 vCPUs (Intel Xeon).", "r²SCAN+rVV10 single point of a slab in our DFT code, 5 runs (64 to 136 atoms): 35 to 292 s each on 16 vCPUs (Intel Xeon)."]}